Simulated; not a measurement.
{"material": "P4mm PbTiO₃(100) on Pnma Sb₂Se₃(100)", "family": "junctions of semiconductors and insulators", "design": {"substrate": "Sb2Se3", "film": "PbTiO3", "fit": 1}, "method": "One abrupt interface between two stoichiometric slabs in vacuum, at 0 K, with the film strained to the substrate. Indices are on the axes of each space group's standard setting. Each crystal was relaxed beforehand in r²SCAN+rVV10 in VASP. The learned potential PET-MAD ranked its faces and endings, and with D3 chose the arrangement, and but for magnetic metals and some other magnets set the film's thinning and inner displacements and each slab's far face, which DFT holds as they are. r²SCAN+rVV10 in our DFT code (PAW, 480 eV, dipole correction) relaxed up to 6 Å on each side of the interface, and the same atoms of each slab alone, for up to three pairs of endings. The values are those of the pair with the highest work of separation less the cost of its two cuts, which is the potential's less what the bare slabs gain in DFT. Band edges are those of the unstrained bulk crystals in HSE06, plus any spin–orbit shift from r²SCAN in VASP, lined up by the atoms' potentials in each slab's middle, and followed to the interface along any field there.", "check_against_measurements": {"summary": "The valence offsets were compared with published measurements on 103 pairs, whatever face was measured, and the conduction offsets on 40, many of them derived from measured gaps. They were 0.91 and 0.93 eV off (root mean square). Half of the valence offsets were within 0.38 eV, but 19 missed by over 1 eV, and the worst by 3.9 eV. Sorted afterwards, those with a face that is said to be made neutral by a partly filled plane, or with a warning of a field, did no better than predicting no change, and those with a gap of over 6 eV were about 1.2 eV off. The work and the dipole are unchecked. About a fifth of the library was added after this comparison: most of its magnets, ordered alloys and semimetals, every crystal of over 24 atoms, and those with Pr, Nd or a noble gas.", "properties": {"valence offset": {"bar": "missed, with a mean error in a change of 0.92 eV, against a bar of 0.35 and 1.76 for predicting no change", "least_change_taken_as_resolved": "0.95 eV"}, "conduction offset": {"bar": "missed, with a mean error in a change of 0.70 eV, against a bar of 0.35 and 1.42 for predicting no change", "least_change_taken_as_resolved": "0.95 eV"}}}, "warnings": ["Nothing tests how far the two crystals would react in time, or whether this interface could be grown. Other faces, endings or oxygen contents can give very different values."], "substrate": {"formula": "Sb2Se3", "space_group": "Pnma", "lattice_lengths_A": [11.993, 3.991, 11.636], "face": "(100)", "cells_in_the_ending": 1, "outer_planes_before_relaxing": "Se, SbSe at 0.9 Å, SbSe at 2.0 Å, SbSe at 3.0 Å", "on_the_relaxed_bare_face": "each element's outermost atom lies at a depth of 0.0 Å for Se and 0.9 Å for Sb", "hse06_gap_eV": 1.34, "r2scan_rvv10_gap_without_spin_orbit_coupling_eV": 1.12, "spin_orbit_coupling_included": true, "bare_ionisation_energy_eV": 5.47, "bare_electron_affinity_eV": 4.13}, "film": {"formula": "PbTiO3", "space_group": "P4mm", "lattice_lengths_A": [3.895, 3.895, 4.133], "face": "(100)", "cells_in_the_ending": 1, "outer_planes_before_relaxing": "TiO₂, PbO at 1.9 Å", "on_the_relaxed_bare_face": "each element's outermost atom lies at a depth of 0.0 Å for O, 0.2 Å for Ti and 1.8 Å for Pb", "note": "The lattice lengths are the unstrained crystal's, and the bare levels the strained film's.", "hse06_gap_eV": 2.86, "r2scan_rvv10_gap_without_spin_orbit_coupling_eV": 2.0, "spin_orbit_coupling_included": true, "bare_ionisation_energy_eV": 6.22, "bare_electron_affinity_eV": 3.36}, "fit": "3 cells of PbTiO₃(100) on 1 of Sb₂Se₃(100), with [001] along [010], in 46.4 Å² and 115 atoms; the film is strained by −0.4% and −3.4% in the plane and +1.6% along its normal", "values": {"valence_offset_eV": -0.42, "conduction_offset_eV": 1.09, "work_of_separation_J_per_m2": 0.4, "shortest_distance_across_A": 2.69, "interface_dipole_eV": 0.33, "alignment": "straddling (type I), with the lower conduction edge in Sb₂Se₃ and the higher valence edge in Sb₂Se₃"}, "standard_errors": {}, "definitions": {"valence_offset_eV": "The film's valence edge less the substrate's.", "conduction_offset_eV": "The film's conduction edge less the substrate's.", "work_of_separation_J_per_m2": "The energy to part the interface into two relaxed slabs, with the film still strained.", "shortest_distance_across_A": "The shortest distance between an atom of the substrate and one of the film.", "interface_dipole_eV": "How far joining raises the film's levels against the substrate's, from where a common vacuum level puts them."}, "search": ["the learned potential PET-MAD, with D3's dispersion, relaxed 32 placings of 2 pairs of endings, and has a work of separation of 0.41 J/m² for this one", "Sb₂Se₃ ends, before relaxing and in one cell of its face, in Se, SbSe at 0.9 Å, SbSe at 2.0 Å, SbSe at 3.0 Å", "PbTiO₃ ends, before relaxing and in one cell of its face, in TiO₂, PbO at 1.9 Å"], "other_endings": ["in the same DFT with PbTiO₃ ending in PbO, TiO₂ at 1.9 Å, which ranks 0.12 J/m² behind: valence offset +0.30 eV, conduction offset +1.81 eV, dipole −0.11 eV and work of separation 0.28 J/m², with a bare ionisation energy of 5.06 eV for PbTiO₃ and O–Se nearest across (its joined cell's furthest atom, of Pb, moved 0.22 Å)"], "bonding": "shortest distance across 2.69 Å (Ti–Se, the film's atom first); contacts within 1.17 times their covalent radii and 0.7 Å of both atoms' shortest: Ti–Se 2.2 per nm² at 2.69 Å", "structure": {"cell_A": [[3.991, 0.0, 0.0], [0.0, 11.636, 0.0], [0.0, 0.0, 57.6]], "symbols": "Se Sb Se Se Sb Sb Se Se Sb Se Se Sb Se Se Sb Sb Se Se Sb Se Se Sb Se Se Sb Sb Se Se Sb Se Se Sb Se Se Sb Sb Se Se Sb Se Pb O Ti O O Pb O Ti O O Pb O Ti O O Pb O Ti O O Pb O Ti O O Pb O Ti O O Pb O Ti O O Pb O Ti O O Pb O Ti O O Pb O Ti O O Pb O Ti O O Pb O Ti O O Pb O Ti O O Pb O Ti O O Pb O Ti O O", "substrate_atoms": 40, "positions_from_the_learned_potential_A": [[0.99, 2.22, 7.21], [2.99, 0.53, 8.08], [2.99, 5.28, 8.03], [1.0, 10.08, 9.21], [0.99, 4.04, 9.27], [2.99, 7.88, 10.19], [2.99, 1.49, 10.46], [0.99, 6.42, 11.29], [0.99, 11.21, 11.54], [2.99, 9.39, 12.36], [1.0, 3.57, 13.32], [2.99, 5.38, 14.1], [2.99, 0.63, 14.31], [1.0, 7.3, 15.2], [1.0, 2.0, 15.48], [2.99, 9.64, 16.2], [2.99, 4.33, 16.48], [1.0, 11.0, 17.37], [1.0, 6.26, 17.58], [2.99, 8.07, 18.36], [1.0, 2.25, 19.31], [2.99, 0.44, 20.09], [2.99, 5.18, 20.3], [1.0, 10.15, 21.19], [1.0, 3.82, 21.47], [2.99, 7.81, 22.19], [2.99, 1.49, 22.47], [1.0, 6.45, 23.36], [1.0, 11.2, 23.58], [2.99, 9.39, 24.35], [1.03, 3.59, 25.28], [3.03, 5.46, 26.11], [3.03, 0.74, 26.3], [1.03, 7.22, 27.2], [1.03, 2.23, 27.5], [3.03, 10.18, 27.94], [3.03, 4.24, 28.46], [1.04, 11.1, 29.43], [1.03, 6.34, 29.64], [3.02, 8.08, 30.09], [0.47, 2.25, 50.38], [3.06, 4.15, 50.39], [2.77, 4.16, 48.52], [0.98, 4.13, 48.49], [3.07, 2.21, 48.49], [0.64, 2.29, 46.46], [3.03, 4.12, 46.48], [2.78, 4.22, 44.53], [0.99, 4.08, 44.53], [3.03, 2.19, 44.53], [0.66, 2.32, 42.55], [3.02, 4.11, 42.55], [2.78, 4.22, 40.57], [0.99, 4.08, 40.57], [3.03, 2.19, 40.57], [0.66, 2.32, 38.59], [3.02, 4.11, 38.59], [2.78, 4.21, 36.66], [0.99, 4.12, 36.63], [3.04, 2.21, 36.65], [0.71, 2.26, 34.62], [2.97, 4.1, 34.65], [2.78, 4.15, 32.82], [0.99, 4.14, 32.66], [2.99, 2.21, 32.59], [0.47, 6.12, 50.38], [3.06, 8.03, 50.39], [2.77, 8.04, 48.52], [0.98, 8.0, 48.49], [3.07, 6.08, 48.49], [0.64, 6.17, 46.46], [3.03, 8.0, 46.48], [2.78, 8.1, 44.53], [0.99, 7.96, 44.53], [3.03, 6.07, 44.53], [0.66, 6.2, 42.55], [3.02, 7.99, 42.55], [2.78, 8.1, 40.57], [0.99, 7.96, 40.57], [3.03, 6.07, 40.57], [0.66, 6.2, 38.59], [3.02, 7.99, 38.59], [2.78, 8.07, 36.62], [1.0, 8.01, 36.63], [3.03, 6.07, 36.64], [0.72, 6.15, 34.48], [3.01, 7.99, 34.66], [2.78, 8.08, 32.76], [0.99, 8.02, 32.76], [3.0, 6.06, 32.67], [0.47, 10.0, 50.38], [3.06, 0.27, 50.39], [2.77, 0.29, 48.52], [0.98, 0.25, 48.49], [3.07, 9.96, 48.49], [0.64, 10.05, 46.46], [3.03, 0.25, 46.48], [2.78, 0.34, 44.53], [0.99, 0.2, 44.53], [3.03, 9.95, 44.53], [0.66, 10.08, 42.55], [3.02, 0.23, 42.55], [2.78, 0.34, 40.57], [0.99, 0.2, 40.57], [3.03, 9.95, 40.57], [0.66, 10.08, 38.59], [3.02, 0.23, 38.59], [2.78, 0.31, 36.66], [0.99, 0.27, 36.64], [3.02, 9.97, 36.63], [0.73, 10.0, 34.49], [2.98, 0.34, 34.66], [2.78, 0.35, 32.83], [0.98, 0.27, 32.74], [2.98, 9.98, 32.75]], "relaxed_positions_A": [[0.99, 2.22, 7.21], [2.99, 0.53, 8.08], [2.99, 5.28, 8.03], [1.0, 10.08, 9.21], [0.99, 4.04, 9.27], [2.99, 7.88, 10.19], [2.99, 1.49, 10.46], [0.99, 6.42, 11.29], [0.99, 11.21, 11.54], [2.99, 9.39, 12.36], [1.0, 3.57, 13.32], [2.99, 5.38, 14.1], [2.99, 0.63, 14.31], [1.0, 7.3, 15.2], [1.0, 2.0, 15.48], [2.99, 9.64, 16.2], [2.99, 4.33, 16.48], [1.0, 11.0, 17.37], [1.0, 6.26, 17.58], [2.99, 8.07, 18.36], [1.0, 2.25, 19.31], [2.99, 0.44, 20.09], [2.99, 5.18, 20.3], [1.0, 10.15, 21.19], [1.0, 3.82, 21.47], [2.99, 7.81, 22.19], [2.99, 1.49, 22.47], [1.0, 6.45, 23.36], [1.0, 11.2, 23.58], [2.99, 9.39, 24.35], [1.01, 3.55, 25.26], [3.01, 5.43, 26.1], [3.01, 0.7, 26.29], [1.01, 7.18, 27.2], [1.01, 2.2, 27.49], [3.01, 10.11, 27.96], [3.01, 4.21, 28.42], [1.01, 11.05, 29.44], [1.01, 6.36, 29.68], [3.01, 8.11, 30.1], [0.47, 2.27, 50.38], [3.06, 4.17, 50.39], [2.77, 4.19, 48.52], [0.98, 4.15, 48.49], [3.06, 2.23, 48.5], [0.64, 2.31, 46.46], [3.03, 4.15, 46.49], [2.78, 4.24, 44.53], [0.99, 4.1, 44.53], [3.03, 2.21, 44.53], [0.66, 2.35, 42.55], [3.02, 4.14, 42.55], [2.78, 4.24, 40.57], [0.99, 4.1, 40.57], [3.03, 2.21, 40.57], [0.66, 2.35, 38.59], [3.02, 4.14, 38.6], [2.78, 4.22, 36.66], [0.99, 4.15, 36.62], [3.03, 2.23, 36.64], [0.73, 2.28, 34.55], [2.98, 4.15, 34.63], [2.79, 4.18, 32.8], [1.0, 4.16, 32.66], [3.01, 2.23, 32.61], [0.47, 6.15, 50.38], [3.06, 8.05, 50.39], [2.77, 8.06, 48.52], [0.98, 8.03, 48.49], [3.06, 6.11, 48.5], [0.64, 6.19, 46.46], [3.03, 8.02, 46.49], [2.78, 8.12, 44.53], [0.99, 7.98, 44.53], [3.03, 6.09, 44.53], [0.66, 6.22, 42.55], [3.02, 8.01, 42.55], [2.78, 8.12, 40.57], [0.99, 7.98, 40.57], [3.03, 6.09, 40.57], [0.66, 6.22, 38.59], [3.02, 8.01, 38.6], [2.78, 8.1, 36.64], [0.99, 8.03, 36.63], [3.02, 6.1, 36.63], [0.73, 6.16, 34.51], [3.01, 8.0, 34.65], [2.79, 8.1, 32.78], [1.0, 8.04, 32.74], [3.01, 6.09, 32.61], [0.47, 10.02, 50.38], [3.06, 0.29, 50.39], [2.77, 0.31, 48.52], [0.98, 0.27, 48.49], [3.06, 9.98, 48.5], [0.64, 10.07, 46.46], [3.03, 0.27, 46.49], [2.78, 0.36, 44.53], [0.99, 0.22, 44.53], [3.03, 9.97, 44.53], [0.66, 10.1, 42.55], [3.02, 0.26, 42.55], [2.78, 0.36, 40.57], [0.99, 0.22, 40.57], [3.03, 9.97, 40.57], [0.66, 10.1, 38.59], [3.02, 0.26, 38.6], [2.78, 0.34, 36.66], [0.99, 0.29, 36.63], [3.02, 9.99, 36.61], [0.74, 10.03, 34.51], [2.99, 0.34, 34.65], [2.79, 0.35, 32.83], [0.99, 0.29, 32.74], [2.99, 10.0, 32.73]], "largest_force_eV_per_A": 0.057}, "run_times": ["structure search with the learned potential PET-MAD and D3 (115 atoms): 403 s on 16 vCPUs (AMD EPYC).", "r²SCAN+rVV10 potentials and edges of a bulk crystal in our DFT code, 2 runs (5 to 20 atoms): 4 to 27 s each on 16 vCPUs (AMD EPYC).", "HSE06 band edges of a bulk crystal in our DFT code, 2 runs (5 to 20 atoms): 10 to 43 s each on 16 vCPUs (AMD EPYC).", "r²SCAN+rVV10 relaxation of a slab in our DFT code, 5 runs (40 to 115 atoms): 63 to 886 s each on 16 vCPUs (AMD EPYC, Intel Xeon).", "r²SCAN+rVV10 single point of a slab in our DFT code, 5 runs (40 to 115 atoms): 30 to 247 s each on 16 vCPUs (AMD EPYC, Intel Xeon)."]}